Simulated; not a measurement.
{"series": "Adsorption of AlMe2Cl on wurtzite ZnO(10-10)", "what_changes": "how the surface is ended", "about": "These values are gathered from the members' own records, and the series may have further members that aren't given here. A pair of members is compared in the methods that have both. The methods disagree on it if two put it in opposite orders, each by more than any stated margin, and it's otherwise too close to tell if one is within that margin. Signs are counted likewise. A percentage is null where the mean size is within the margin. Agreement between methods doesn't show that they're right.", "quantities": [{"quantity": "adsorption energy, in eV", "methods_and_checks": ["Plane-wave PAW DFT, with one adsorbate in a periodic slab's cell. A learned potential proposed the poses, r²SCAN+rVV10 relaxed the best, and the other functionals took its lowest structure, which they relaxed again on metals and left as it was elsewhere, so another form may be lower in them. Each value is for the lowest structure found in which the adsorbate stays whole, counted from the clean slab and the free adsorbate, and is negative for binding. A member that reacted in every start, or in effect in its lowest structure, is missing. Reactions weren't searched for and no barrier was calculated, so a member with no remark on a lower product may be only metastable too. Members can also differ in their cell, as each one's coverage shows, and unlike surfaces in their slab's thickness and in how fully they're ended."], "members": [{"member": "bare wurtzite ZnO(10-10)", "note": "0.7 per nm²; Al bonded to the surface's O at 1.81 Å; counted from the monomer, though its vapour can be largely dimers; the search also met a lower product of a reaction, at -3.26 eV in r²SCAN+rVV10; its class is unchecked against measurements", "r²SCAN+rVV10": -2.87, "rev-vdW-DF2": -2.48, "RPBE-D3": -2.67, "HSE06-D3": -2.99, "ωB97M-V": -2.92}, {"member": "fluorinated wurtzite ZnO(10-10), with 11.9 F per nm²", "note": "0.7 per nm²; Al bonded to the surface's F at 1.77 Å, with 1 Zn–F bond of the slab opened; counted from a metastable form of the clean slab; counted from the monomer, though its vapour can be largely dimers; the search also met a lower product of a reaction, at -2.41 eV in r²SCAN+rVV10; its class is unchecked against measurements", "r²SCAN+rVV10": -2.05, "rev-vdW-DF2": -1.69, "RPBE-D3": -1.57, "HSE06-D3": -1.95, "ωB97M-V": -1.99}, {"member": "hydroxylated wurtzite ZnO(10-10), with 3.0 terminal OH, 3.0 bridging OH and 3.0 H₂O per nm²", "note": "0.7 per nm²; Al bonded to the surface's O at 1.82 Å, hydrogen-bonded, with 1 O–H bond of the slab opened; counted from the monomer, though its vapour can be largely dimers; its class is unchecked against measurements", "r²SCAN+rVV10": -2.08, "rev-vdW-DF2": -1.76, "RPBE-D3": -1.78, "HSE06-D3": -2.08, "ωB97M-V": -2.05}], "agreement": {"margin": 0.05, "all methods": {"on_each_member's_sign": {"agree": 3, "disagree": 0}, "on_each_pair's_order": {"agree": 2, "disagree": 0, "too_close_to_tell": 1}}, "rev-vdW-DF2 against r²SCAN+rVV10": {"on_each_member's_sign": {"agree": 3, "disagree": 0}, "on_each_pair's_order": {"agree": 2, "disagree": 0, "too_close_to_tell": 1}, "mean_difference": 0.357, "mean_absolute_difference_as_percent_of_the_mean_size": 15.3, "mean_absolute_difference_in_changes_between_members_as_percent_of_their_mean_size": 8.5}, "RPBE-D3 against r²SCAN+rVV10": {"on_each_member's_sign": {"agree": 3, "disagree": 0}, "on_each_pair's_order": {"agree": 2, "disagree": 0, "too_close_to_tell": 1}, "mean_difference": 0.327, "mean_absolute_difference_as_percent_of_the_mean_size": 14.0, "mean_absolute_difference_in_changes_between_members_as_percent_of_their_mean_size": 34.1}, "HSE06-D3 against r²SCAN+rVV10": {"on_each_member's_sign": {"agree": 3, "disagree": 0}, "on_each_pair's_order": {"agree": 2, "disagree": 0, "too_close_to_tell": 1}, "mean_difference": -0.00667, "mean_absolute_difference_as_percent_of_the_mean_size": 3.1, "mean_absolute_difference_in_changes_between_members_as_percent_of_their_mean_size": 26.8}, "ωB97M-V against r²SCAN+rVV10": {"on_each_member's_sign": {"agree": 3, "disagree": 0}, "on_each_pair's_order": {"agree": 2, "disagree": 0, "too_close_to_tell": 1}, "mean_difference": 0.0133, "mean_absolute_difference_as_percent_of_the_mean_size": 2.0, "mean_absolute_difference_in_changes_between_members_as_percent_of_their_mean_size": 13.4}}}]}